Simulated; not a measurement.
{"material": "F-43m InSb(100) on I-42d CuBS₂(103)", "family": "junctions of semiconductors and insulators", "design": {"substrate": "CuBS2", "film": "InSb", "fit": 1}, "method": "One abrupt interface between two stoichiometric slabs in vacuum, at 0 K, with the film strained to the substrate. Indices are on the axes of each space group's standard setting. Each crystal was relaxed beforehand in r²SCAN+rVV10 in VASP. The learned potential PET-MAD ranked its faces and endings, and with D3 chose the arrangement, and but for magnetic metals and some other magnets set the film's thinning and inner displacements and each slab's far face, which DFT holds as they are. r²SCAN+rVV10 in our DFT code (PAW, 480 eV, dipole correction) relaxed up to 6 Å on each side of the interface, and the same atoms of each slab alone, for up to three pairs of endings. The values are those of the pair with the highest work of separation less the cost of its two cuts, which is the potential's less what the bare slabs gain in DFT. Band edges are those of the unstrained bulk crystals in HSE06, plus any spin–orbit shift from r²SCAN in VASP, lined up by the atoms' potentials in each slab's middle, and followed to the interface along any field there.", "check_against_measurements": {"summary": "The valence offsets were compared with published measurements on 103 pairs, whatever face was measured, and the conduction offsets on 40, many of them derived from measured gaps. They were 0.91 and 0.93 eV off (root mean square). Half of the valence offsets were within 0.38 eV, but 19 missed by over 1 eV, and the worst by 3.9 eV. Sorted afterwards, those with a face that is said to be made neutral by a partly filled plane, or with a warning of a field, did no better than predicting no change, and those with a gap of over 6 eV were about 1.2 eV off. The work and the dipole are unchecked. About a fifth of the library was added after this comparison: most of its magnets, ordered alloys and semimetals, every crystal of over 24 atoms, and those with Pr, Nd or a noble gas.", "properties": {"valence offset": {"bar": "missed, with a mean error in a change of 0.92 eV, against a bar of 0.35 and 1.76 for predicting no change", "least_change_taken_as_resolved": "0.95 eV"}, "conduction offset": {"bar": "missed, with a mean error in a change of 0.70 eV, against a bar of 0.35 and 1.42 for predicting no change", "least_change_taken_as_resolved": "0.95 eV"}}}, "known_limit": "Our DFT code often warns that a k-mesh, which is shifted off Γ, lacks the crystal's symmetry. For 107 bulk crystals with that warning, the HSE06 gaps were within 0.1 eV of VASP's. Its effect on the slabs is untested.", "warnings": ["Nothing tests how far the two crystals would react in time, or whether this interface could be grown. Other faces, endings or oxygen contents can give very different values."], "caution": "Some of these results are doubtful; see the notes after them.", "substrate": {"formula": "CuBS2", "space_group": "I-42d", "lattice_lengths_A": [4.974, 4.974, 9.012], "face": "(103)", "cells_in_the_ending": 1, "outer_planes_before_relaxing": "Cu, S at 0.3 Å, CuS at 0.7 Å, B at 1.3 Å", "on_the_relaxed_bare_face": "each element's outermost atom lies at a depth of 0.0 Å for S, 0.3 Å for Cu and 1.5 Å for B", "hse06_gap_eV": 2.74, "r2scan_rvv10_gap_without_spin_orbit_coupling_eV": 1.91, "spin_orbit_coupling_included": true, "bare_ionisation_energy_eV": 6.07, "bare_electron_affinity_eV": 3.34}, "film": {"formula": "InSb", "space_group": "F-43m", "lattice_lengths_A": [6.528, 6.528, 6.528], "face": "(100)", "cells_in_the_ending": 2, "outer_planes_before_relaxing": "In, Sb₂ at 1.6 Å", "on_the_relaxed_bare_face": "each element's outermost atom lies at a depth of 0.0 Å for In and 0.1 Å for Sb", "note": "The lattice lengths are the unstrained crystal's, and the bare levels the strained film's.", "hse06_gap_eV": 0.09, "r2scan_rvv10_gap_without_spin_orbit_coupling_eV": 0.09, "spin_orbit_coupling_included": true, "bare_ionisation_energy_eV": 4.4, "bare_electron_affinity_eV": 4.31}, "fit": "6 cells of InSb(100) on 3 of CuBS₂(103), with [011] along [3-1-1], in 130.1 Å² and 252 atoms; the film is strained by +4.1% and −2.2% in the plane and −1.1% along its normal", "values": {"valence_offset_eV": 1.37, "conduction_offset_eV": -1.28, "work_of_separation_J_per_m2": 0.63, "shortest_distance_across_A": 2.58, "interface_dipole_eV": -0.31, "alignment": "straddling (type I), with the lower conduction edge in InSb and the higher valence edge in InSb"}, "standard_errors": {}, "definitions": {"valence_offset_eV": "The film's valence edge less the substrate's.", "conduction_offset_eV": "The film's conduction edge less the substrate's.", "work_of_separation_J_per_m2": "The energy to part the interface into two relaxed slabs, with the film still strained.", "shortest_distance_across_A": "The shortest distance between an atom of the substrate and one of the film.", "interface_dipole_eV": "How far joining raises the film's levels against the substrate's, from where a common vacuum level puts them."}, "search": ["the learned potential PET-MAD, with D3's dispersion, relaxed 32 placings of 4 pairs of endings, and has a work of separation of 0.63 J/m² for this one", "CuBS₂ ends, before relaxing and in one cell of its face, in Cu, S at 0.3 Å, CuS at 0.7 Å, B at 1.3 Å", "InSb(100) is made neutral by a partly filled outer plane, and ends, before relaxing and in 2 cells of its face, in In, Sb₂ at 1.6 Å"], "other_endings": ["in the same DFT with InSb ending in Sb, In₂ at 1.6 Å, which ranks 0.28 J/m² behind: valence offset +1.01 eV, conduction offset −1.63 eV, dipole −0.67 eV and work of separation 0.60 J/m², with a bare ionisation energy of 4.39 eV for InSb and Sb–B nearest across (its joined cell's furthest atom, of In, moved 2.50 Å; less sure, for a field in a slab, a rearranged joined cell and a rearranged bare slab)", "in the same DFT with CuBS₂ ending in S, B at 0.5 Å, S at 0.8 Å, B at 1.1 Å, which ranks 0.34 J/m² behind: valence offset +2.36 eV, conduction offset −0.29 eV, dipole −0.12 eV and work of separation 0.29 J/m², with a bare ionisation energy of 6.87 eV for CuBS₂ and In–S nearest across (its joined cell's furthest atom, of In, moved 1.48 Å; less sure, for a field in a slab, next to no gap in the joined cell, a rearranged joined cell and a rearranged bare slab)"], "bonding": "shortest distance across 2.58 Å (Sb–Cu, the film's atom first); contacts within 1.17 times their covalent radii and 0.7 Å of both atoms' shortest: Sb–Cu 5.4 per nm² at 2.58–3.12 Å, In–Cu 3.1 per nm² at 2.64–3.11 Å, In–S 2.3 per nm² at 2.70–2.79 Å", "structure": {"cell_A": [[2.487, 8.717, 0.0], [-14.923, 0.0, 0.0], [0.0, 0.0, 53.76]], "symbols": "S B S B S Cu S Cu S B S B S Cu S Cu S B S B S Cu S Cu S B S B S Cu S Cu S B S B S Cu S Cu S B S B S Cu S Cu S B S B S Cu S Cu S B S B S Cu S Cu S B S B S Cu S Cu S B S B S Cu S Cu S B S B S Cu S Cu S B S B S Cu S Cu S B S B S Cu S Cu S B S B S Cu S Cu S B S B S Cu S Cu S B S B S Cu S Cu S B S B S Cu S Cu S B S B S Cu S Cu S B S B S Cu S Cu S B S B S Cu S Cu S B S B S Cu S Cu In Sb Sb In In Sb Sb In In Sb Sb In In Sb Sb In In Sb Sb In In Sb Sb In In Sb Sb In In Sb Sb In In Sb Sb In In Sb Sb In In Sb Sb In In Sb Sb In In Sb Sb In In Sb Sb In In Sb Sb In In Sb Sb In In Sb Sb In In Sb Sb In In Sb Sb In In Sb Sb In In Sb Sb In", "substrate_atoms": 168, "positions_from_the_learned_potential_A": [[-8.73, 3.01, 7.07], [-9.53, 1.85, 8.08], [-9.0, 0.05, 7.87], [-7.23, 7.38, 8.9], [-11.2, 5.82, 8.78], [-7.58, 3.89, 8.79], [-5.93, 2.27, 9.31], [-7.52, 0.67, 9.55], [-8.8, 7.5, 9.79], [-9.96, 5.95, 10.26], [-8.95, 4.37, 10.56], [-9.98, 2.75, 10.93], [-8.72, 1.32, 11.36], [-7.46, 8.13, 11.49], [-10.93, 6.48, 11.87], [-7.48, 4.86, 12.19], [-6.23, 3.0, 12.39], [-7.46, 1.57, 12.83], [-8.97, 8.64, 13.15], [-9.95, 6.99, 13.47], [-8.71, 5.57, 13.93], [-9.95, 3.69, 14.11], [-8.44, 2.05, 14.43], [-9.95, 0.4, 14.75], [-11.19, 7.25, 14.94], [-7.46, 5.82, 15.4], [-6.48, 4.18, 15.72], [-7.46, 2.53, 16.04], [-6.22, 1.11, 16.5], [-9.95, 7.95, 16.68], [-8.44, 6.31, 17.0], [-9.95, 4.66, 17.33], [-8.71, 2.79, 17.51], [-9.95, 1.37, 17.97], [-11.46, 8.43, 18.29], [-7.46, 6.79, 18.61], [-11.19, 5.37, 19.07], [-7.46, 3.49, 19.25], [-5.94, 1.87, 19.59], [-7.45, 0.22, 19.88], [-8.7, 7.05, 20.09], [-9.95, 5.62, 20.51], [-8.97, 3.99, 20.89], [-9.97, 2.34, 21.21], [-8.68, 0.93, 21.63], [-7.46, 7.75, 21.86], [-10.87, 6.16, 22.14], [-7.49, 4.51, 22.56], [-6.16, 2.67, 22.68], [-7.42, 1.23, 23.06], [-8.89, 8.27, 23.54], [-9.5, 6.51, 23.37], [-8.69, 5.27, 24.34], [-9.74, 3.3, 24.24], [-8.23, 1.71, 24.7], [-10.18, 0.78, 25.17], [-3.76, 3.01, 7.07], [-4.56, 1.85, 8.08], [-4.02, 0.05, 7.87], [-2.25, 7.38, 8.9], [-6.23, 5.82, 8.78], [-2.6, 3.89, 8.79], [-0.95, 2.27, 9.31], [-2.55, 0.67, 9.55], [-3.83, 7.5, 9.79], [-4.99, 5.95, 10.26], [-3.97, 4.37, 10.56], [-5.0, 2.75, 10.93], [-3.74, 1.32, 11.36], [-2.48, 8.13, 11.49], [-5.96, 6.48, 11.87], [-2.5, 4.86, 12.19], [-1.25, 3.0, 12.39], [-2.49, 1.57, 12.83], [-3.99, 8.64, 13.15], [-4.97, 6.99, 13.47], [-3.73, 5.57, 13.93], [-4.97, 3.69, 14.11], [-3.47, 2.05, 14.43], [-4.97, 0.4, 14.75], [-6.22, 7.25, 14.94], [-2.49, 5.82, 15.4], [-1.51, 4.18, 15.72], [-2.49, 2.53, 16.04], [-1.24, 1.11, 16.5], [-4.97, 7.95, 16.68], [-3.47, 6.31, 17.0], [-4.97, 4.66, 17.33], [-3.73, 2.79, 17.51], [-4.97, 1.37, 17.97], [-6.48, 8.43, 18.29], [-2.49, 6.79, 18.61], [-6.22, 5.37, 19.07], [-2.49, 3.49, 19.25], [-0.98, 1.86, 19.59], [-2.47, 0.19, 19.88], [-3.73, 7.06, 20.06], [-4.97, 5.63, 20.5], [-3.96, 4.01, 20.86], [-4.96, 2.37, 21.18], [-3.73, 0.92, 21.6], [-2.49, 7.76, 21.8], [-5.88, 6.15, 22.13], [-2.51, 4.47, 22.56], [-1.27, 2.59, 22.73], [-2.61, 1.18, 23.13], [-3.89, 8.31, 23.47], [-4.5, 6.58, 23.33], [-3.61, 5.38, 24.3], [-4.69, 3.39, 24.4], [-3.41, 1.58, 24.8], [-5.09, 0.2, 25.28], [-13.71, 3.01, 7.07], [0.41, 1.85, 8.08], [-13.97, 0.05, 7.87], [-12.2, 7.38, 8.9], [-1.26, 5.82, 8.78], [-12.55, 3.89, 8.79], [-10.9, 2.27, 9.31], [-12.49, 0.67, 9.55], [1.14, 7.5, 9.79], [-0.01, 5.95, 10.26], [1.0, 4.37, 10.56], [-0.03, 2.75, 10.93], [-13.69, 1.32, 11.36], [-12.43, 8.13, 11.49], [-0.98, 6.48, 11.87], [-12.45, 4.86, 12.19], [-11.2, 3.0, 12.39], [-12.44, 1.57, 12.83], [0.98, 8.64, 13.15], [-0.0, 6.99, 13.47], [1.24, 5.57, 13.93], [0.0, 3.69, 14.11], [-13.42, 2.05, 14.43], [0.0, 0.4, 14.75], [-1.24, 7.25, 14.94], [-12.44, 5.82, 15.4], [-11.46, 4.18, 15.72], [-12.44, 2.53, 16.04], [-11.19, 1.11, 16.5], [-0.0, 7.95, 16.68], [1.51, 6.31, 17.0], [0.0, 4.66, 17.33], [-13.68, 2.79, 17.51], [-0.0, 1.37, 17.97], [-1.51, 8.43, 18.29], [-12.44, 6.79, 18.61], [-1.24, 5.37, 19.07], [-12.44, 3.49, 19.25], [-10.93, 1.85, 19.6], [-12.43, 0.21, 19.89], [1.25, 7.03, 20.08], [0.0, 5.61, 20.5], [0.99, 3.97, 20.89], [-0.02, 2.33, 21.22], [-13.72, 0.86, 21.62], [-12.53, 7.71, 21.91], [-0.94, 6.14, 22.1], [-12.42, 4.47, 22.53], [-11.25, 2.57, 22.73], [-12.57, 1.1, 23.14], [0.97, 8.26, 23.57], [0.4, 6.54, 23.33], [1.2, 5.2, 24.27], [-0.04, 3.16, 24.58], [-13.47, 1.43, 24.79], [-0.57, 0.52, 25.53], [-2.97, 3.85, 46.56], [-6.19, 0.14, 46.69], [-5.54, 4.66, 46.69], [-4.63, 6.76, 44.96], [-5.88, 2.4, 44.94], [-8.16, 3.12, 43.37], [-3.59, 1.69, 43.38], [-2.98, 3.86, 41.72], [-1.74, 8.22, 41.72], [-6.5, 0.23, 40.16], [-5.26, 4.59, 40.16], [-4.64, 6.76, 38.49], [-5.88, 2.41, 38.49], [-8.16, 3.13, 36.93], [-3.6, 1.68, 36.93], [-8.78, 0.95, 35.26], [-1.74, 8.22, 35.26], [-6.5, 0.23, 33.7], [-5.26, 4.59, 33.7], [-4.64, 6.76, 32.03], [-5.88, 2.41, 32.03], [-8.14, 3.16, 30.49], [-3.6, 1.75, 30.51], [-8.74, 0.93, 28.84], [-7.73, 5.34, 28.72], [-4.07, 8.22, 27.33], [-5.45, 4.71, 27.02], [-6.38, 2.17, 26.56], [-12.09, 6.75, 46.56], [-0.39, 3.05, 46.69], [0.26, 7.57, 46.69], [-1.32, 0.95, 44.96], [-0.08, 5.31, 44.94], [-2.36, 6.03, 43.37], [-12.71, 4.59, 43.38], [-12.1, 6.76, 41.72], [-13.34, 2.41, 41.72], [-0.7, 3.13, 40.16], [0.54, 7.49, 40.16], [-1.32, 0.95, 38.49], [-0.08, 5.31, 38.49], [-2.36, 6.04, 36.93], [-12.72, 4.59, 36.93], [-2.98, 3.86, 35.26], [-13.34, 2.41, 35.26], [-0.7, 3.13, 33.7], [0.54, 7.49, 33.7], [-1.32, 0.95, 32.03], [-0.08, 5.31, 32.03], [-2.35, 5.97, 30.44], [-12.75, 4.54, 30.51], [-3.22, 3.88, 28.68], [-1.74, 8.27, 28.91], [-0.89, 2.84, 27.14], [0.72, 7.95, 27.42], [0.04, 5.41, 26.63], [-8.77, 0.94, 46.56], [-9.51, 5.95, 46.69], [-11.35, 1.76, 46.69], [-10.44, 3.86, 44.96], [-9.19, 8.21, 44.94], [-13.97, 0.21, 43.37], [-6.91, 7.5, 43.38], [-8.78, 0.95, 41.72], [-7.54, 5.31, 41.72], [-9.82, 6.04, 40.16], [-11.06, 1.68, 40.16], [-10.44, 3.86, 38.49], [-9.2, 8.22, 38.49], [-13.97, 0.23, 36.93], [-6.92, 7.49, 36.93], [-12.1, 6.76, 35.26], [-7.54, 5.31, 35.26], [-9.82, 6.04, 33.7], [-11.06, 1.68, 33.7], [-10.44, 3.86, 32.03], [-9.2, 8.22, 32.03], [-13.93, 0.33, 30.52], [-6.94, 7.45, 30.46], [-12.12, 6.81, 29.01], [-13.37, 2.45, 28.7], [-10.14, 5.9, 27.24], [-10.76, 2.21, 27.24], [-9.7, 8.57, 26.61]], "relaxed_positions_A": [[-8.73, 3.01, 7.07], [-9.53, 1.85, 8.08], [-9.0, 0.05, 7.87], [-7.23, 7.38, 8.9], [-11.2, 5.82, 8.78], [-7.58, 3.89, 8.79], [-5.93, 2.27, 9.31], [-7.52, 0.67, 9.55], [-8.8, 7.5, 9.79], [-9.96, 5.95, 10.26], [-8.95, 4.37, 10.56], [-9.98, 2.75, 10.93], [-8.72, 1.32, 11.36], [-7.46, 8.13, 11.49], [-10.93, 6.48, 11.87], [-7.48, 4.86, 12.19], [-6.23, 3.0, 12.39], [-7.46, 1.57, 12.83], [-8.97, 8.64, 13.15], [-9.95, 6.99, 13.47], [-8.71, 5.57, 13.93], [-9.95, 3.69, 14.11], [-8.44, 2.05, 14.43], [-9.95, 0.4, 14.75], [-11.19, 7.25, 14.94], [-7.46, 5.82, 15.4], [-6.48, 4.18, 15.72], [-7.46, 2.53, 16.04], [-6.22, 1.11, 16.5], [-9.95, 7.95, 16.68], [-8.44, 6.31, 17.0], [-9.95, 4.66, 17.33], [-8.71, 2.79, 17.51], [-9.95, 1.37, 17.97], [-11.46, 8.43, 18.29], [-7.46, 6.79, 18.61], [-11.19, 5.37, 19.07], [-7.46, 3.49, 19.25], [-5.95, 1.87, 19.59], [-7.45, 0.22, 19.88], [-8.7, 7.05, 20.1], [-9.96, 5.61, 20.52], [-8.96, 3.98, 20.89], [-9.96, 2.34, 21.23], [-8.68, 0.92, 21.63], [-7.45, 7.75, 21.86], [-10.87, 6.13, 22.16], [-7.47, 4.49, 22.55], [-6.15, 2.65, 22.72], [-7.43, 1.22, 23.08], [-8.88, 8.24, 23.53], [-9.47, 6.47, 23.36], [-8.67, 5.22, 24.34], [-9.8, 3.25, 24.37], [-8.24, 1.66, 24.73], [-10.2, 0.71, 25.14], [-3.76, 3.01, 7.07], [-4.56, 1.85, 8.08], [-4.02, 0.05, 7.87], [-2.25, 7.38, 8.9], [-6.23, 5.82, 8.78], [-2.6, 3.89, 8.79], [-0.95, 2.27, 9.31], [-2.55, 0.67, 9.55], [-3.83, 7.5, 9.79], [-4.99, 5.95, 10.26], [-3.97, 4.37, 10.56], [-5.0, 2.75, 10.93], [-3.74, 1.32, 11.36], [-2.48, 8.13, 11.49], [-5.96, 6.48, 11.87], [-2.5, 4.86, 12.19], [-1.25, 3.0, 12.39], [-2.49, 1.57, 12.83], [-3.99, 8.64, 13.15], [-4.97, 6.99, 13.47], [-3.73, 5.57, 13.93], [-4.97, 3.69, 14.11], [-3.47, 2.05, 14.43], [-4.97, 0.4, 14.75], [-6.22, 7.25, 14.94], [-2.49, 5.82, 15.4], [-1.51, 4.18, 15.72], [-2.49, 2.53, 16.04], [-1.24, 1.11, 16.5], [-4.97, 7.95, 16.68], [-3.47, 6.31, 17.0], [-4.97, 4.66, 17.33], [-3.73, 2.79, 17.51], [-4.97, 1.37, 17.97], [-6.48, 8.43, 18.29], [-2.49, 6.79, 18.61], [-6.22, 5.37, 19.07], [-2.49, 3.49, 19.25], [-0.98, 1.86, 19.59], [-2.46, 0.19, 19.88], [-3.73, 7.06, 20.07], [-4.97, 5.62, 20.51], [-3.96, 4.0, 20.87], [-4.96, 2.37, 21.21], [-3.72, 0.92, 21.6], [-2.47, 7.78, 21.8], [-5.87, 6.14, 22.14], [-2.48, 4.45, 22.53], [-1.25, 2.58, 22.74], [-2.61, 1.18, 23.14], [-3.88, 8.3, 23.46], [-4.47, 6.56, 23.31], [-3.57, 5.37, 24.28], [-4.75, 3.42, 24.59], [-3.41, 1.58, 24.79], [-5.12, 0.25, 25.26], [-13.71, 3.01, 7.07], [0.41, 1.85, 8.08], [-13.97, 0.05, 7.87], [-12.2, 7.38, 8.9], [-1.26, 5.82, 8.78], [-12.55, 3.89, 8.79], [-10.9, 2.27, 9.31], [-12.49, 0.67, 9.55], [1.14, 7.5, 9.79], [-0.01, 5.95, 10.26], [1.0, 4.37, 10.56], [-0.03, 2.75, 10.93], [-13.69, 1.32, 11.36], [-12.43, 8.13, 11.49], [-0.98, 6.48, 11.87], [-12.45, 4.86, 12.19], [-11.2, 3.0, 12.39], [-12.44, 1.57, 12.83], [0.98, 8.64, 13.15], [0.0, 6.99, 13.47], [1.24, 5.57, 13.93], [0.0, 3.69, 14.11], [-13.42, 2.05, 14.43], [0.0, 0.4, 14.75], [-1.24, 7.25, 14.94], [-12.44, 5.82, 15.4], [-11.46, 4.18, 15.72], [-12.44, 2.53, 16.04], [-11.19, 1.11, 16.5], [0.0, 7.95, 16.68], [1.51, 6.31, 17.0], [0.0, 4.66, 17.33], [-13.68, 2.79, 17.51], [0.0, 1.37, 17.97], [-1.51, 8.43, 18.29], [-12.44, 6.79, 18.61], [-1.24, 5.37, 19.07], [-12.44, 3.49, 19.25], [-10.93, 1.85, 19.6], [-12.43, 0.2, 19.89], [1.25, 7.04, 20.09], [-0.0, 5.6, 20.51], [0.99, 3.97, 20.9], [-0.02, 2.33, 21.24], [-13.71, 0.85, 21.62], [-12.52, 7.72, 21.94], [-0.94, 6.14, 22.11], [-12.43, 4.45, 22.56], [-11.23, 2.56, 22.74], [-12.55, 1.09, 23.14], [0.98, 8.26, 23.57], [0.43, 6.53, 23.33], [1.2, 5.2, 24.29], [-0.02, 3.17, 24.61], [-13.42, 1.45, 24.77], [-0.53, 0.57, 25.52], [-2.96, 3.86, 46.59], [-6.18, 0.15, 46.72], [-5.53, 4.67, 46.72], [-4.62, 6.77, 44.99], [-5.86, 2.41, 44.98], [-8.15, 3.13, 43.41], [-3.58, 1.7, 43.41], [-2.97, 3.87, 41.75], [-1.72, 8.23, 41.75], [-6.49, 0.24, 40.19], [-5.25, 4.59, 40.19], [-4.62, 6.77, 38.52], [-5.87, 2.41, 38.52], [-8.15, 3.14, 36.96], [-3.59, 1.69, 36.96], [-8.77, 0.96, 35.29], [-1.72, 8.23, 35.29], [-6.49, 0.24, 33.73], [-5.25, 4.59, 33.73], [-4.62, 6.77, 32.06], [-5.87, 2.41, 32.06], [-8.13, 3.17, 30.51], [-3.59, 1.76, 30.52], [-8.73, 0.97, 28.83], [-7.76, 5.36, 28.73], [-4.08, 8.19, 27.31], [-5.42, 4.77, 27.01], [-6.34, 2.18, 26.6], [-12.08, 6.76, 46.59], [-0.38, 3.06, 46.72], [0.27, 7.58, 46.72], [-1.3, 0.96, 44.99], [-0.06, 5.32, 44.98], [-2.35, 6.03, 43.41], [-12.7, 4.6, 43.41], [-12.09, 6.77, 41.75], [-13.33, 2.41, 41.75], [-0.69, 3.14, 40.19], [0.56, 7.5, 40.19], [-1.31, 0.96, 38.52], [-0.06, 5.32, 38.52], [-2.35, 6.05, 36.96], [-12.71, 4.59, 36.96], [-2.97, 3.87, 35.29], [-13.33, 2.41, 35.29], [-0.69, 3.14, 33.73], [0.56, 7.5, 33.73], [-1.31, 0.96, 32.06], [-0.06, 5.32, 32.06], [-2.34, 5.96, 30.47], [-12.74, 4.54, 30.54], [-3.2, 3.89, 28.69], [-1.76, 8.27, 28.94], [-0.86, 2.82, 27.13], [0.73, 8.02, 27.4], [0.05, 5.44, 26.73], [-8.76, 0.95, 46.59], [-9.5, 5.96, 46.72], [-11.33, 1.77, 46.72], [-10.42, 3.86, 44.99], [-9.18, 8.22, 44.98], [-13.95, 0.22, 43.41], [-6.89, 7.51, 43.41], [-8.77, 0.96, 41.75], [-7.53, 5.32, 41.75], [-9.81, 6.05, 40.19], [-11.05, 1.69, 40.19], [-10.43, 3.87, 38.52], [-9.18, 8.23, 38.52], [-13.95, 0.24, 36.96], [-6.9, 7.5, 36.96], [-12.09, 6.77, 35.29], [-7.53, 5.32, 35.29], [-9.81, 6.05, 33.73], [-11.05, 1.69, 33.73], [-10.43, 3.87, 32.06], [-9.18, 8.23, 32.06], [-13.91, 0.34, 30.54], [-6.93, 7.47, 30.46], [-12.13, 6.81, 29.02], [-13.35, 2.46, 28.71], [-10.19, 5.84, 27.2], [-10.75, 2.26, 27.18], [-9.68, 8.54, 26.66]], "largest_force_eV_per_A": 0.031}, "notes_on_the_results": {"warnings": ["InSb's bare levels, and so the dipole, are those of its partly filled plane, and may be far from a real surface's. So may the line-up, where the crystals hardly bond.", "r²SCAN inverts InSb's bands, at least with spin–orbit coupling, so its shifts are those of its p and s levels at Γ, which were told apart once beforehand. Its edges are less sure for that.", "The joined cell has rearranged, moving an atom of In in InSb by 1.2 Å, and another search could end elsewhere.", "Alone, the slab of InSb has rearranged, moving an atom of In by 1.4 Å. Its bare levels are that slab's, and the work is measured against it."]}, "run_times": ["structure search with the learned potential PET-MAD and D3 (252 atoms): 1,047 s on 16 vCPUs (AMD EPYC).", "r²SCAN+rVV10 potentials and edges of a bulk crystal in our DFT code, 2 runs (2 to 8 atoms): 5 s each on 16 vCPUs (AMD EPYC).", "HSE06 band edges of a bulk crystal in our DFT code, 2 runs (2 to 8 atoms): 6 to 9 s each on 16 vCPUs (AMD EPYC).", "r²SCAN+rVV10 relaxation of a slab in our DFT code, 7 runs (84 to 252 atoms): 196 to 3,397 s each on 16 vCPUs (Intel Xeon).", "r²SCAN+rVV10 single point of a slab in our DFT code, 3 runs (252 atoms): 370 to 464 s each on 60 vCPUs (Intel Xeon).", "r²SCAN+rVV10 single point of a slab in our DFT code, 4 runs (84 to 168 atoms): 95 to 242 s each on 16 vCPUs (Intel Xeon)."]}